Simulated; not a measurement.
{"series": "Adsorption of the compounds M(NMe2)4 on fluorinated monoclinic HfO₂(-111), with 18.3 F per nm²", "what_changes": "the central atom M", "about": "These values are gathered from the members' own records, and the series may have further members that aren't given here. A pair of members is compared in the methods that have both. The methods disagree on it if two put it in opposite orders, each by more than any stated margin, and it's otherwise too close to tell if one is within that margin. Signs are counted likewise. A percentage is null where the mean size is within the margin. Agreement between methods doesn't show that they're right.", "quantities": [{"quantity": "adsorption energy, in eV", "methods_and_checks": ["Plane-wave PAW DFT, with one adsorbate in a periodic slab's cell. A learned potential proposed the poses, r²SCAN+rVV10 relaxed the best, and the other functionals took its lowest structure, which they relaxed again on metals and left as it was elsewhere, so another form may be lower in them. Each value is for the lowest structure found in which the adsorbate stays whole, counted from the clean slab and the free adsorbate, and is negative for binding. A member that reacted in every start, or in effect in its lowest structure, is missing. Reactions weren't searched for and no barrier was calculated, so a member with no remark on a lower product may be only metastable too. Members can also differ in their cell, as each one's coverage shows, and unlike surfaces in their slab's thickness and in how fully they're ended."], "members": [{"member": "Zr(NMe2)4", "note": "0.8 per nm²; N bonded to the surface's Hf at 2.19 Å, with 2 Hf–O and 2 Hf–F bonds of the slab opened; counted from a metastable form of the clean slab; its class is unchecked against measurements", "r²SCAN+rVV10": -2.81, "rev-vdW-DF2": -2.25, "RPBE-D3": -2.1, "HSE06-D3": -2.76, "ωB97M-V": -2.93}, {"member": "Sn(NMe2)4", "note": "0.8 per nm²; N bonded to the surface's Hf at 2.26 Å, with 2 Hf–O and 5 Hf–F bonds of the slab opened; counted from a metastable form of the clean slab; its class is unchecked against measurements", "r²SCAN+rVV10": -2.39, "rev-vdW-DF2": -2.38, "RPBE-D3": -2.69, "HSE06-D3": -2.62, "ωB97M-V": -2.44}, {"member": "Hf(NMe2)4", "note": "0.8 per nm²; N bonded to the surface's Hf at 2.19 Å, with 2 Hf–O and 2 Hf–F bonds of the slab opened; counted from a metastable form of the clean slab; its class is unchecked against measurements", "r²SCAN+rVV10": -2.59, "rev-vdW-DF2": -2.04, "RPBE-D3": -1.93, "HSE06-D3": -2.54, "ωB97M-V": -2.75}], "agreement": {"margin": 0.05, "all methods": {"on_each_member's_sign": {"agree": 3, "disagree": 0}, "on_each_pair's_order": {"agree": 1, "disagree": 2}}, "rev-vdW-DF2 against r²SCAN+rVV10": {"on_each_member's_sign": {"agree": 3, "disagree": 0}, "on_each_pair's_order": {"agree": 1, "disagree": 2}, "mean_difference": 0.373, "mean_absolute_difference_as_percent_of_the_mean_size": 14.4, "mean_absolute_difference_in_changes_between_members_as_percent_of_their_mean_size": 131.0}, "RPBE-D3 against r²SCAN+rVV10": {"on_each_member's_sign": {"agree": 3, "disagree": 0}, "on_each_pair's_order": {"agree": 1, "disagree": 2}, "mean_difference": 0.357, "mean_absolute_difference_as_percent_of_the_mean_size": 21.4, "mean_absolute_difference_in_changes_between_members_as_percent_of_their_mean_size": 240.5}, "HSE06-D3 against r²SCAN+rVV10": {"on_each_member's_sign": {"agree": 3, "disagree": 0}, "on_each_pair's_order": {"agree": 2, "disagree": 1}, "mean_difference": -0.0433, "mean_absolute_difference_as_percent_of_the_mean_size": 4.2, "mean_absolute_difference_in_changes_between_members_as_percent_of_their_mean_size": 66.7}, "ωB97M-V against r²SCAN+rVV10": {"on_each_member's_sign": {"agree": 3, "disagree": 0}, "on_each_pair's_order": {"agree": 3, "disagree": 0}, "mean_difference": -0.11, "mean_absolute_difference_as_percent_of_the_mean_size": 4.2, "mean_absolute_difference_in_changes_between_members_as_percent_of_their_mean_size": 26.2}}}]}